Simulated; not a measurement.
{"series": "On fluorinated monoclinic HfO₂(-111), with 18.3 F per nm², one Hf atom takes one NMe₃ after another", "what_changes": "their number", "about": "These values are gathered from the members' own records, and the series may have further members that aren't given here. A pair of members is compared in the methods that have both. The methods disagree on it if two put it in opposite orders, each by more than any stated margin, and it's otherwise too close to tell if one is within that margin. Signs are counted likewise. A percentage is null where the mean size is within the margin. Agreement between methods doesn't show that they're right.", "quantities": [{"quantity": "the energy to take up the last ligand, in eV", "methods_and_checks": ["A model of a step in thermal atomic layer etching. Materials and reagents are varied systematically, so this pair needn't be a known or workable etch. Each value is the energy of its equation's right side less the left, so a large positive one is a very unfavourable step. What isn't in square brackets is a gas. Each gas is the one written molecule, though some would condense or form dimers, as those of Al and Ga do strongly. Plane-wave PAW DFT, with no zero-point terms. Learned potentials proposed the structures, r²SCAN+rVV10 converged them, and any other method is a single point on those. RPBE has no dispersion term, so can put a state that dispersion binds, as it does a large adsorbed molecule, far too high. This sort of step hasn't been checked against measurements on surfaces. With two or more ligands on the atom, one search alone can miss a far lower form. "], "members": [{"member": "1", "note": "[surface] + NMe₃ → [Hf with 1 NMe₃]. It starts from a rebuilt surface, 1.19 eV below the prepared one in r²SCAN+rVV10, in which the Hf atom has already come out onto the surface, 6.3 Å from its site, and has 6 F as neighbours. An O and an F have also traded sites 8 Å from that atom, which gives 0.2 eV of that gain. With 1 NMe₃, 1 of the surface's own O has changed site. That state's energy includes this, on which the methods can differ much. NMe₃ is trimethylamine. The whole face can rebuild to a lower form. Its own record lists a doubt.", "r²SCAN+rVV10": -1.77, "HSE06-D3(BJ)": -1.59, "rev-vdW-DF2": -1.36, "RPBE": 0.06, "ωB97M-V": -1.79}, {"member": "2", "note": "[Hf with 1 NMe₃] + NMe₃ → [Hf with 2 NMe₃]. It starts from a rebuilt surface, 1.19 eV below the prepared one in r²SCAN+rVV10, in which the Hf atom has already come out onto the surface, 6.3 Å from its site, and has 6 F as neighbours. An O and an F have also traded sites 8 Å from that atom, which gives 0.2 eV of that gain. With 1 NMe₃, 1 of the surface's own O has changed site. That state's energy includes this, on which the methods can differ much. With 2 NMe₃, 1 of the surface's own O has changed site. That state's energy includes this, on which the methods can differ much. NMe₃ is trimethylamine. The whole face can rebuild to a lower form. Its own record lists a doubt.", "r²SCAN+rVV10": -1.4, "HSE06-D3(BJ)": -1.27, "rev-vdW-DF2": -1.12, "RPBE": 0.03, "ωB97M-V": -1.36}], "agreement": {"margin": 0.03, "all methods but RPBE": {"on_each_member's_sign": {"agree": 2, "disagree": 0}, "on_each_pair's_order": {"agree": 1, "disagree": 0}}, "all methods": {"on_each_member's_sign": {"agree": 0, "disagree": 1, "too_close_to_tell": 1}, "on_each_pair's_order": {"agree": 0, "disagree": 0, "too_close_to_tell": 1}}, "HSE06-D3(BJ) against r²SCAN+rVV10": {"on_each_member's_sign": {"agree": 2, "disagree": 0}, "on_each_pair's_order": {"agree": 1, "disagree": 0}, "mean_difference": 0.155, "mean_absolute_difference_as_percent_of_the_mean_size": 9.8, "mean_absolute_difference_in_changes_between_members_as_percent_of_their_mean_size": 13.5}, "rev-vdW-DF2 against r²SCAN+rVV10": {"on_each_member's_sign": {"agree": 2, "disagree": 0}, "on_each_pair's_order": {"agree": 1, "disagree": 0}, "mean_difference": 0.345, "mean_absolute_difference_as_percent_of_the_mean_size": 21.8, "mean_absolute_difference_in_changes_between_members_as_percent_of_their_mean_size": 35.1}, "ωB97M-V against r²SCAN+rVV10": {"on_each_member's_sign": {"agree": 2, "disagree": 0}, "on_each_pair's_order": {"agree": 1, "disagree": 0}, "mean_difference": 0.01, "mean_absolute_difference_as_percent_of_the_mean_size": 1.9, "mean_absolute_difference_in_changes_between_members_as_percent_of_their_mean_size": 16.2}, "RPBE against r²SCAN+rVV10": {"on_each_member's_sign": {"agree": 0, "disagree": 1, "too_close_to_tell": 1}, "on_each_pair's_order": {"agree": 0, "disagree": 0, "too_close_to_tell": 1}, "mean_difference": 1.63, "mean_absolute_difference_as_percent_of_the_mean_size": 102.8, "mean_absolute_difference_in_changes_between_members_as_percent_of_their_mean_size": 108.1}}}, {"quantity": "the energy for the atom to leave with its ligands, in eV", "methods_and_checks": ["A model of a step in thermal atomic layer etching. Materials and reagents are varied systematically, so this pair needn't be a known or workable etch. Each value is the energy of its equation's right side less the left, so a large positive one is a very unfavourable step. What isn't in square brackets is a gas. Each gas is the one written molecule, though some would condense or form dimers, as those of Al and Ga do strongly. Plane-wave PAW DFT, with no zero-point terms. Learned potentials proposed the structures, r²SCAN+rVV10 converged them, and any other method is a single point on those. RPBE has no dispersion term, so can put a state that dispersion binds, as it does a large adsorbed molecule, far too high. This sort of step hasn't been checked against measurements on surfaces. With two or more ligands on the atom, one search alone can miss a far lower form. "], "members": [{"member": "1", "note": "[Hf with 1 NMe₃] → [vacancy] + HfF₄(NMe₃). It starts from a rebuilt surface, 1.19 eV below the prepared one in r²SCAN+rVV10, in which the Hf atom has already come out onto the surface, 6.3 Å from its site, and has 6 F as neighbours. An O and an F have also traded sites 8 Å from that atom, which gives 0.2 eV of that gain. With 1 NMe₃, 1 of the surface's own O has changed site. That state's energy includes this, on which the methods can differ much. The whole face can rebuild to a lower form. Its own record lists a doubt.", "r²SCAN+rVV10": 3.24, "HSE06-D3(BJ)": 3.02, "rev-vdW-DF2": 2.44, "RPBE": 0.34, "ωB97M-V": 3.36}, {"member": "2", "note": "[Hf with 2 NMe₃] → [vacancy] + HfF₄(NMe₃)₂. It starts from a rebuilt surface, 1.19 eV below the prepared one in r²SCAN+rVV10, in which the Hf atom has already come out onto the surface, 6.3 Å from its site, and has 6 F as neighbours. An O and an F have also traded sites 8 Å from that atom, which gives 0.2 eV of that gain. With 2 NMe₃, 1 of the surface's own O has changed site. That state's energy includes this, on which the methods can differ much. The whole face can rebuild to a lower form. Its own record lists a doubt.", "r²SCAN+rVV10": 3.63, "HSE06-D3(BJ)": 3.43, "rev-vdW-DF2": 2.73, "RPBE": 0.08, "ωB97M-V": 3.71}], "agreement": {"margin": 0.03, "all methods but RPBE": {"on_each_member's_sign": {"agree": 2, "disagree": 0}, "on_each_pair's_order": {"agree": 1, "disagree": 0}}, "all methods": {"on_each_member's_sign": {"agree": 2, "disagree": 0}, "on_each_pair's_order": {"agree": 0, "disagree": 1}}, "HSE06-D3(BJ) against r²SCAN+rVV10": {"on_each_member's_sign": {"agree": 2, "disagree": 0}, "on_each_pair's_order": {"agree": 1, "disagree": 0}, "mean_difference": -0.21, "mean_absolute_difference_as_percent_of_the_mean_size": 6.1, "mean_absolute_difference_in_changes_between_members_as_percent_of_their_mean_size": 5.1}, "rev-vdW-DF2 against r²SCAN+rVV10": {"on_each_member's_sign": {"agree": 2, "disagree": 0}, "on_each_pair's_order": {"agree": 1, "disagree": 0}, "mean_difference": -0.85, "mean_absolute_difference_as_percent_of_the_mean_size": 24.7, "mean_absolute_difference_in_changes_between_members_as_percent_of_their_mean_size": 25.6}, "ωB97M-V against r²SCAN+rVV10": {"on_each_member's_sign": {"agree": 2, "disagree": 0}, "on_each_pair's_order": {"agree": 1, "disagree": 0}, "mean_difference": 0.1, "mean_absolute_difference_as_percent_of_the_mean_size": 2.9, "mean_absolute_difference_in_changes_between_members_as_percent_of_their_mean_size": 10.3}, "RPBE against r²SCAN+rVV10": {"on_each_member's_sign": {"agree": 2, "disagree": 0}, "on_each_pair's_order": {"agree": 0, "disagree": 1}, "mean_difference": -3.23, "mean_absolute_difference_as_percent_of_the_mean_size": 93.9, "mean_absolute_difference_in_changes_between_members_as_percent_of_their_mean_size": 166.7}}}, {"quantity": "the energy of the whole removal from this site, in eV", "methods_and_checks": ["A model of a step in thermal atomic layer etching. Materials and reagents are varied systematically, so this pair needn't be a known or workable etch. Each value is the energy of its equation's right side less the left, so a large positive one is a very unfavourable step. What isn't in square brackets is a gas. Each gas is the one written molecule, though some would condense or form dimers, as those of Al and Ga do strongly. Plane-wave PAW DFT, with no zero-point terms. Learned potentials proposed the structures, r²SCAN+rVV10 converged them, and any other method is a single point on those. RPBE has no dispersion term, so can put a state that dispersion binds, as it does a large adsorbed molecule, far too high. This sort of step hasn't been checked against measurements on surfaces. With two or more ligands on the atom, one search alone can miss a far lower form. "], "members": [{"member": "1", "note": "[surface] + NMe₃ → [vacancy] + HfF₄(NMe₃). It starts from a rebuilt surface, 1.19 eV below the prepared one in r²SCAN+rVV10, in which the Hf atom has already come out onto the surface, 6.3 Å from its site, and has 6 F as neighbours. An O and an F have also traded sites 8 Å from that atom, which gives 0.2 eV of that gain. The whole face can rebuild to a lower form. Its own record lists a doubt.", "r²SCAN+rVV10": 1.48, "HSE06-D3(BJ)": 1.42, "rev-vdW-DF2": 1.08, "RPBE": 0.4, "ωB97M-V": 1.57}, {"member": "2", "note": "[surface] + 2 NMe₃ → [vacancy] + HfF₄(NMe₃)₂. It starts from a rebuilt surface, 1.19 eV below the prepared one in r²SCAN+rVV10, in which the Hf atom has already come out onto the surface, 6.3 Å from its site, and has 6 F as neighbours. An O and an F have also traded sites 8 Å from that atom, which gives 0.2 eV of that gain. The whole face can rebuild to a lower form. Its own record lists a doubt.", "r²SCAN+rVV10": 0.46, "HSE06-D3(BJ)": 0.57, "rev-vdW-DF2": 0.25, "RPBE": 0.17, "ωB97M-V": 0.56}], "agreement": {"margin": 0.03, "all methods but RPBE": {"on_each_member's_sign": {"agree": 2, "disagree": 0}, "on_each_pair's_order": {"agree": 1, "disagree": 0}}, "all methods": {"on_each_member's_sign": {"agree": 2, "disagree": 0}, "on_each_pair's_order": {"agree": 1, "disagree": 0}}, "HSE06-D3(BJ) against r²SCAN+rVV10": {"on_each_member's_sign": {"agree": 2, "disagree": 0}, "on_each_pair's_order": {"agree": 1, "disagree": 0}, "mean_difference": 0.025, "mean_absolute_difference_as_percent_of_the_mean_size": 8.8, "mean_absolute_difference_in_changes_between_members_as_percent_of_their_mean_size": 16.7}, "rev-vdW-DF2 against r²SCAN+rVV10": {"on_each_member's_sign": {"agree": 2, "disagree": 0}, "on_each_pair's_order": {"agree": 1, "disagree": 0}, "mean_difference": -0.305, "mean_absolute_difference_as_percent_of_the_mean_size": 31.4, "mean_absolute_difference_in_changes_between_members_as_percent_of_their_mean_size": 18.6}, "ωB97M-V against r²SCAN+rVV10": {"on_each_member's_sign": {"agree": 2, "disagree": 0}, "on_each_pair's_order": {"agree": 1, "disagree": 0}, "mean_difference": 0.095, "mean_absolute_difference_as_percent_of_the_mean_size": 9.8, "mean_absolute_difference_in_changes_between_members_as_percent_of_their_mean_size": 1.0}, "RPBE against r²SCAN+rVV10": {"on_each_member's_sign": {"agree": 2, "disagree": 0}, "on_each_pair's_order": {"agree": 1, "disagree": 0}, "mean_difference": -0.685, "mean_absolute_difference_as_percent_of_the_mean_size": 70.6, "mean_absolute_difference_in_changes_between_members_as_percent_of_their_mean_size": 77.5}}}]}